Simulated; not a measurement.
{"formula": "ZnIn3AsTe4", "space_group": "P1", "property": "surface energy and band edges", "of": {"face": "(1 0 1)", "terminations": ["Te, with In at 0.57 Å beneath it as cut", "Zn, with Te at 0.28 Å beneath it as cut"]}, "method": {"name": "r²SCAN+rVV10 on a slab", "program": "dft"}, "notes": ["The cut breaks 3.6 In–Te (2.80 to 2.83 Å) and 3.6 Zn–Te (2.65 Å) bonds per nm², for the two new faces together.", "The slab's two sides differ, so its energy and stress are their means, and any pair of numbers is in the order of the terminations.", "The slab is bare and stoichiometric. A learned potential (PET-OMat) chose its cut.", "The values leave out spin–orbit coupling.", "The remaining notes are on the crystal's structure and ground state.", "Without spin–orbit coupling, a narrow gap in r²SCAN+rVV10 of a compound of Sb, Te, Hg or Tl can be too wide as well as too narrow.", "With spin–orbit coupling a gap in r²SCAN+rVV10 is usually too narrow, so it needn't be nearer the real one than the gap without."], "caution": "Some of these results are doubtful; see the notes after them.", "values": {"mean_surface_energy_J_per_m2": null, "ionisation_energy_eV": null, "electron_affinity_eV": null}, "structure": {"cell": {"a": 6.144, "b": 7.514, "c": 7.537, "alpha": 80.52, "beta": 65.92, "gamma": 65.89}, "sites": [["Zn", "1a", 0, 0, 0], ["In", "1a", 0.2187, 0.3897, 0.1859], ["In", "1a", 0.6089, 0.192, 0.6133], ["In", "1a", 0.7928, 0.5871, 0.8097], ["As", "1a", 0.6764, 0.2766, 0.9063], ["Te", "1a", 0.085, 0.062, 0.2972], ["Te", "1a", 0.2682, 0.5254, 0.493], ["Te", "1a", 0.4283, 0.8893, 0.685], ["Te", "1a", 0.8185, 0.7157, 0.127]], "relaxed_in": "r²SCAN+rVV10", "starting_structure": "a guess, made by putting other elements into another crystal's structure, and relaxing or resizing it with learned potentials", "slab": {"atoms": 36, "thickness_A": 20.8, "surface_cell": {"a": 7.51, "b": 7.53, "gamma": 99.7}}}, "ground_state": {"method": "r²SCAN+rVV10", "program": "dft", "energy_above_hull_meV_per_atom": 1, "magnetic_order": "none"}, "notes_on_the_results": {"notes": ["As cut, the slab has an electric field inside, from a polar cut or from charge that passes between its sides, and it wasn't relaxed. Another termination of this face needn't have one. Such a field tilts a slab's levels, and makes its energy depend on its thickness. So its figures are unreliable, and none is given as a value."], "on_the_method": {"known_error": "None applies, since it gives no value."}}, "run_times": {"this_property": ["The learned potential PET-OMat, first guess at the structure, which DFT may not use (9 atoms): 15 s on 4 vCPUs (AMD EPYC).", "The learned potential PET-OMat, screening and relaxations of candidate slabs, 6 runs (at most 128 atoms): from 43 s (1 face) to 4.3 min (18 faces) on 16 vCPUs, summing to 13 min.", "r²SCAN+rVV10 single point, 34 runs: from 17 s (18 atoms, 32 k-points) to 6.3 min (72 atoms, 32 k-points, cell with vacuum) on 16 vCPUs, summing to 55 min.", "r²SCAN+rVV10 single point, 6 runs (9 atoms): from 17 s (42 k-points) to 30 s (72 k-points) on 4 vCPUs (AMD EPYC), summing to 2.1 min.", "r²SCAN+rVV10 relaxation in a fixed cell, 4 runs (3 k-points, cell with vacuum): from 51 s (45 atoms, 6 steps) to 3.5 min (72 atoms, 5 steps) on 16 vCPUs (AMD EPYC), summing to 6.9 min.", "r²SCAN+rVV10 single point with band energies, 3 runs: from 10 s (9 atoms, 80 k-points, bands at 1 k-point) to 4.4 min (72 atoms, 6 k-points, bands at 17 k-points, cell with vacuum) on 16 vCPUs (AMD EPYC), summing to 6.7 min.", "r²SCAN+rVV10 single point with band energies (9 atoms, 36 k-points, bands at 1 k-point): 21 s on 4 vCPUs (AMD EPYC).", "HSE06 single point with band energies (9 atoms, 80 k-points, bands at 3 k-points): 30 s on 32 vCPUs (AMD EPYC).", "HSE06 single point, 2 runs (45 atoms, 2 k-points, cell with vacuum): 92 s to 3.0 min each on 16 vCPUs (AMD EPYC).", "Together these used 23 vCPU-hours.", "These runs were for 11 cuts of its faces together."]}}